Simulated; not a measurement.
{"property": "segregation of a dopant, solute or vacancy to a planar fault", "host": "CdTe", "host_structure": "zinc-blende", "fault": "intrinsic stacking fault on (1 1 1)", "guest": "interstitial Cu, at a charge of +1", "series": ["Interstitials at the intrinsic stacking fault on (1 1 1) in zinc-blende CdTe"], "definition": "A segregation energy is that of the cell with the guest at a site, less that with it at the reference, 9.4 Å from the fault's middle. A negative one means that the fault binds the guest. The cell has a uniform background of opposite charge, and no free carriers. The record is for this charge alone, which needn't be the stable one. The fault is polar: in r²SCAN an electron's potential energy steps by +0.015 eV across it, as the height rises towards the cation face. So a positive guest lies 0.015 eV higher anywhere below the fault, until free carriers screen the step. Its energies are shifted to count from the crystal on the other side, with the repeated cell's own field taken out. Every method takes r²SCAN's step, so they agree more than they otherwise would.", "method": "r²SCAN, with plane waves and PAW, in a fixed periodic cell of 120 sites, in which the faults lie 19 Å apart and the guest 16.1 Å from its images. The learned potential PET-MAD, which knows no charge, relaxed 20 starts, in the empty spheres and bonds near the fault and far from it. r²SCAN relaxed every atom from 20 starts, among them the potential's lowest forms, shaken and without symmetry. The plane waves faded out smoothly about a cutoff of 450 eV, with Gaussian smearing of 0.01 eV, and energies are taken to zero width. The k-mesh was 2×2×1, shifted off Γ. The DFT code's search for lower electronic states ran on each final structure, and included magnetic ones. HSE06 and PBEsol repeated the main sites as single points on r²SCAN's structures, at 360 and 360 eV. The structures were scaled by 0.990 for PBEsol, which brings the pure host to that functional's own volume. There is no spin–orbit coupling, and no vibration or temperature. Neighbours are listed out to 3.46 Å, or to 1.22 times the nearest one's distance if that is more.", "known_errors": "No segregation energy has been checked against a measurement. Wider or longer cells moved ten guests' energies by 0.003 eV (3%) on average, and at most by 0.019. A search with about three times the starts, and harder shakes, changed one of 32 cases drawn at random by over 0.01 eV: an interstitial H, by 0.08. None of those guests had a lone pair.", "segregation_energy_on_the_lowest_site_found_in_the_fault's_own_layers_eV": {"r2SCAN": -0.036, "HSE06": -0.014, "PBEsol": -0.051}, "agreement": "The methods agree on the sign. They span 0.037, or 110% of their mean size.", "sites": [{"height_ang": -0.29, "segregation_energy_eV": {"r2SCAN": -0.016}, "r2SCAN": {"neighbours_ang": "3 Te at 2.638, 3 Cd at 2.910", "bader_charge_e": 0.23, "gap_on_a_mesh_that_misses_the_band_edges_eV": 2.08}}, {"height_ang": 1.96, "segregation_energy_eV": {"r2SCAN": -0.036, "HSE06": -0.014, "PBEsol": -0.051}, "r2SCAN": {"neighbours_ang": "1 Te at 2.606, 2 Te at 2.653, 1 Cd at 2.732, 2 Cd at 2.901", "bader_charge_e": 0.22, "gap_on_a_mesh_that_misses_the_band_edges_eV": 2.14}}, {"height_ang": 3.5, "segregation_energy_eV": {"r2SCAN": -0.013}, "r2SCAN": {"neighbours_ang": "3 Te at 2.639, 3 Cd at 2.910", "bader_charge_e": 0.23, "gap_on_a_mesh_that_misses_the_band_edges_eV": 2.06}}, {"height_ang": -4.12, "segregation_energy_eV": {"r2SCAN": 0.013}, "r2SCAN": {"neighbours_ang": "3 Te at 2.641, 3 Cd at 2.915", "bader_charge_e": 0.24, "gap_on_a_mesh_that_misses_the_band_edges_eV": 2.04}}, {"height_ang": 5.79, "segregation_energy_eV": {"r2SCAN": 0.0}, "r2SCAN": {"neighbours_ang": "3 Te at 2.643, 2 Cd at 2.909, 1 Cd at 2.918", "bader_charge_e": 0.24, "gap_on_a_mesh_that_misses_the_band_edges_eV": 2.07}}, {"height_ang": -9.36, "role": "the reference", "stands_at_eV": 0.015, "r2SCAN": {"neighbours_ang": "3 Te at 2.643, 3 Cd at 2.913", "bader_charge_e": 0.24, "gap_on_a_mesh_that_misses_the_band_edges_eV": 2.06}}], "clean_fault_r2SCAN": {"energy_mJ_per_m2": 9.3, "expansion_along_the_normal_ang": 0.017, "volume_for_each_site_ang3": 35.28}, "perfect_crystal_r2SCAN": {"space_group": "F-43m (216)", "unstrained_cell_to_which_the_indices_refer": {"a_ang": 6.558, "b_ang": 6.558, "c_ang": 6.558, "alpha": 90.0, "beta": 90.0, "gamma": 90.0}, "bulk_modulus_at_fixed_shape_and_sites_GPa": 40, "unstrained_gap_eV": 1.17}, "structures_r2SCAN": {"about": "The atoms are those nearest the guest, in Å from it, with z along the fault's normal.", "cell_ang": [[13.911, -8.031, 0.0], [0.0, 16.063, 0.0], [0.0, 0.0, 18.946]], "at_a_height_of_1.96_ang": ["Cu 0.000 0.000 0.000", "Te 0.806 0.465 -2.434", "Te 0.726 -2.169 1.344", "Te -1.515 1.713 1.345", "Cd 0.906 0.523 2.524", "Cd -1.614 1.827 -1.570", "Cd 0.776 -2.312 -1.571", "Te 3.142 1.814 1.387", "Cd 3.146 1.816 -1.460", "Cd -3.886 0.401 2.318", "Cd -1.595 -3.566 2.318", "Te -1.567 -3.587 -2.456", "Te -3.890 0.435 -2.456", "Te -3.889 -2.245 1.342", "Cd -3.875 -2.238 -1.497"], "at_the_reference": ["Cu 0.000 0.000 0.000", "Te -0.898 -0.518 -2.430", "Te -0.905 2.115 1.301", "Te 1.380 -1.841 1.301", "Cd -0.896 2.264 -1.600", "Cd 1.513 -1.907 -1.600", "Cd 1.506 0.870 2.338", "Te -3.234 -1.867 1.321", "Cd -3.257 -1.880 -1.509", "Cd -0.944 -3.225 2.281", "Cd -3.265 0.795 2.281", "Te 3.770 2.177 1.306", "Te 1.453 3.523 -2.489", "Te 3.778 -0.503 -2.489", "Cd 3.758 2.170 -1.533"]}, "run_times": ["r²SCAN relaxation of the perfect crystal, in the DFT code (2 atoms): 9 s on 8 vCPUs (AMD EPYC).", "r²SCAN relaxation of a fault, with single points of it and of the perfect crystal, in the DFT code, 2 runs (10 to 28 atoms): 30 to 155 s each on 16 vCPUs (AMD EPYC).", "a search of a guest's sites and forms on the learned potential PET-MAD (120 atoms): 146 s on 16 vCPUs (AMD EPYC).", "r²SCAN runs of the wide cell without a guest, in the DFT code, 2 runs (120 atoms): 50 to 125 s each on 16 vCPUs (AMD EPYC, Intel Xeon).", "r²SCAN relaxation and single point of a guest at one site, in the DFT code, 20 runs (121 atoms): 309 to 1,743 s each on 16 vCPUs (AMD EPYC, Intel Xeon).", "HSE06 single points on r²SCAN's structures, in the DFT code (121 atoms): 54 s on one H100.", "PBEsol search for the perfect crystal's volume, in the DFT code (2 atoms): 4 s on 8 vCPUs (AMD EPYC).", "PBEsol single points on r²SCAN's structures, in the DFT code, 2 runs (121 atoms): 133 to 144 s each on 16 vCPUs (AMD EPYC)."]}